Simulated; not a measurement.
{"title": "Ordered monolayers of R–C≡CH (R = dodecyl) on bare Co(0001)", "method": "Plane-wave PAW DFT in VASP 6.6.1, at 0 K with no vibrations. rev-vdW-DF2 relaxed the structures, and r²SCAN+rVV10, optB88-vdW and BEEF-vdW are single points on those. The three vdW-DFs use VASP's recommended PAW datasets at 500 eV, and r²SCAN+rVV10 harder ones at 600 eV. The single points have real-space projectors, a dipole correction and on a metal a finer mesh of k-points than the relaxations. Smearing is Gaussian, of 0.15 eV on a metal and otherwise 0.03, and energies are extrapolated to none. At each density, rigid molecules with extended chains were packed from random starts, the learned potential PET-MAD-S with D3 relaxed and varied the best of those, and DFT relaxed the lowest few. The free molecule is the lowest of up to four conformers, with its chain extended. The face is a ferromagnet, with collinear spins.", "known_errors": "This kind of calculation missed our marks against measured monolayers, each of which was compared at its measured density, or else at the one with the lowest energy per molecule. For 33 layers the change of work function was off by 0.5 to 0.6 eV (69 to 87%, by the functional), mostly too negative, which is about as poor as guessing one value. Only 8 of those were measured from a clean face, and there rev-vdW-DF2 was off by 0.4 eV (56%). The tilts of 22 were off by 23° (109%), mostly too large. The thicknesses of 13 were off by 18%, and the densities of 18 by 19%, both mostly too small. The energies are unchecked. A second, harder search of 55 random layers found a packing over 0.1 eV lower for 3 of them, by up to 0.3 eV (16%). It moved their changes of work function, which depend strongly on the packing, by about 0.14 eV (12%) on average, and by up to 1.6 eV. Finer k-points moved 16 layers' energies by at most 0.02 eV (0.3% on average). The layer is a perfect crystal with at most three molecules in its cell, on a flat face. So small a cell can space the heads unevenly, which overstates a layer's crowding. A real layer has disordered chains, domains and pinholes, and may rebuild the face, as thiolates do on Cu, Ag and Au by binding adatoms. The search started from the stated form of the head, with acidic protons free to move, so another form may be lower. No barrier to forming the layer, or to its falling apart, was calculated. The energies leave out the entropy that a gas loses on binding, and any solvent, so they don't by themselves say which density forms. ", "face": {"name": "bare Co(0001)", "made": "The slab was cut from the bulk crystal, with 4 atomic layers. The lowest 2 are held at the bulk's places. It keeps the lattice constants of r²SCAN+rVV10, and was relaxed again in each layer's own cell."}, "molecule": {"formula": "C₁₄H₂₆", "smiles": "C#CCCCCCCCCCCCC", "R": "dodecyl"}, "equation": "R–C≡CH → RCC* + ½ H₂", "notation": "* marks what is on the face, and a negative energy is downhill from the clean face and the gas. A tilt is from the face's normal, and the thickness runs from the clean face's highest atom to each molecule's highest, both other than H, and is averaged over the cell's molecules. The change of work function is that of the vacuum level over the face, against that under the slab. The change of moment is the whole cell's spin less the clean slab's, and is uncertain by about 0.2 μB, a third of a thiolate's.", "layers": [{"molecules_per_nm²": 5.44, "area_per_molecule_Å²": 18.4, "molecules_in_the_cell": 2, "k_points": "5×10, and 4×7 in r²SCAN+rVV10", "energy_of_the_equation_per_molecule_eV": {"rev-vdW-DF2": -2.88, "r²SCAN+rVV10": -2.84, "optB88-vdW": -3.11, "BEEF-vdW": -1.87}, "energy_per_area_in_rev-vdW-DF2_eV_per_nm²": -15.7, "change_of_work_function_eV": {"rev-vdW-DF2": -1.46, "r²SCAN+rVV10": -1.49, "optB88-vdW": -1.41, "BEEF-vdW": -1.22}, "change_of_moment_per_molecule_μB": {"rev-vdW-DF2": -1.6, "r²SCAN+rVV10": -0.5, "optB88-vdW": -1.7, "BEEF-vdW": -1.0}, "work_function_of_the_clean_slab_eV": {"rev-vdW-DF2": 5.23, "r²SCAN+rVV10": 5.12, "optB88-vdW": 5.24, "BEEF-vdW": 5.14}, "tilt_of_each_tail_degrees": [25, 21], "thickness_Å": 15.8, "gauche_bonds_within_the_cell's_tails": 0, "each_molecule's_bonds_to_the_face_Å": ["C–Co 1.83, C–Co 1.94, C–Co 1.94, C–Co 2.08, C–Co 2.09, C–Co 2.19", "C–Co 1.83, C–Co 1.91, C–Co 1.92, C–Co 2.07, C–Co 2.07, C–Co 2.12"], "packings_relaxed_with_the_potential": 80, "DFT's_other_packings_above_it_eV_per_molecule": [0.0, 0.1]}, {"molecules_per_nm²": 4.76, "area_per_molecule_Å²": 21.0, "molecules_in_the_cell": 1, "k_points": "10×10, and 7×7 in r²SCAN+rVV10", "energy_of_the_equation_per_molecule_eV": {"rev-vdW-DF2": -3.0, "r²SCAN+rVV10": -2.9, "optB88-vdW": -3.21, "BEEF-vdW": -2.09}, "energy_per_area_in_rev-vdW-DF2_eV_per_nm²": -14.3, "change_of_work_function_eV": {"rev-vdW-DF2": -1.4, "r²SCAN+rVV10": -1.48, "optB88-vdW": -1.34, "BEEF-vdW": -1.22}, "change_of_moment_per_molecule_μB": {"rev-vdW-DF2": -1.4, "r²SCAN+rVV10": -0.5, "optB88-vdW": -1.4, "BEEF-vdW": -1.2}, "work_function_of_the_clean_slab_eV": {"rev-vdW-DF2": 5.22, "r²SCAN+rVV10": 5.09, "optB88-vdW": 5.24, "BEEF-vdW": 5.13}, "tilt_of_each_tail_degrees": [34], "thickness_Å": 14.4, "gauche_bonds_within_the_cell's_tails": 0, "each_molecule's_bonds_to_the_face_Å": ["C–Co 1.83, C–Co 1.93, C–Co 1.95, C–Co 2.09, C–Co 2.09, C–Co 2.13"], "packings_relaxed_with_the_potential": 58, "DFT's_other_packings_above_it_eV_per_molecule": [0.01, 0.03]}, {"molecules_per_nm²": 3.81, "area_per_molecule_Å²": 26.3, "molecules_in_the_cell": 1, "k_points": "7×10, and 5×7 in r²SCAN+rVV10", "energy_of_the_equation_per_molecule_eV": {"rev-vdW-DF2": -3.0, "r²SCAN+rVV10": -2.96, "optB88-vdW": -3.19, "BEEF-vdW": -2.04}, "energy_per_area_in_rev-vdW-DF2_eV_per_nm²": -11.4, "change_of_work_function_eV": {"rev-vdW-DF2": -1.18, "r²SCAN+rVV10": -1.24, "optB88-vdW": -1.15, "BEEF-vdW": -1.01}, "change_of_moment_per_molecule_μB": {"rev-vdW-DF2": -1.6, "r²SCAN+rVV10": -0.3, "optB88-vdW": -1.6, "BEEF-vdW": -1.1}, "work_function_of_the_clean_slab_eV": {"rev-vdW-DF2": 5.22, "r²SCAN+rVV10": 5.12, "optB88-vdW": 5.23, "BEEF-vdW": 5.14}, "tilt_of_each_tail_degrees": [49], "thickness_Å": 11.7, "gauche_bonds_within_the_cell's_tails": 0, "each_molecule's_bonds_to_the_face_Å": ["C–Co 1.83, C–Co 1.94, C–Co 1.95, C–Co 2.07, C–Co 2.12, C–Co 2.18"], "packings_relaxed_with_the_potential": 58, "DFT's_other_packings_above_it_eV_per_molecule": [0.02, 0.1]}], "between_the_densities": {"molecules_per_nm²_with_the_lowest_energy_per_molecule": {"rev-vdW-DF2": 4.76, "r²SCAN+rVV10": 3.81, "optB88-vdW": 4.76, "BEEF-vdW": 4.76}, "one_density_is_within_0.05_eV_of_the_lowest_in_every_method": true, "energy_of_each_added_molecule_eV": {"from 3.81 to 4.76 per nm²": {"rev-vdW-DF2": -3.0, "r²SCAN+rVV10": -2.6, "optB88-vdW": -3.3, "BEEF-vdW": -2.3}, "from 4.76 to 5.44 per nm²": {"rev-vdW-DF2": -2.1, "r²SCAN+rVV10": -2.4, "optB88-vdW": -2.4, "BEEF-vdW": -0.3}}, "note": "An added molecule's energy is a small difference between two layers, which magnifies their errors several times."}, "structure_of_one_layer": {"molecules_per_nm²": 4.76, "cell_Å": [[2.463, 4.267, 0.0], [-4.927, 0.0, 0.0], [0.0, 0.0, 42.0]], "atoms_Å": ["Co -2.46 1.42 1.00 held", "Co -1.23 0.71 3.00 held", "Co -2.46 1.41 5.04", "Co -1.23 0.76 7.05", "Co 0.00 1.42 1.00 held", "Co -3.69 0.71 3.00 held", "Co 0.00 1.41 5.04", "Co -3.69 0.70 7.04", "Co -1.23 3.56 1.00 held", "Co 0.00 2.84 3.00 held", "Co -1.23 3.56 5.02", "Co 0.07 2.81 6.97", "Co 1.23 3.56 1.00 held", "Co -2.46 2.84 3.00 held", "Co 1.24 3.57 5.01", "Co -2.54 2.80 6.97", "C -6.17 3.55 8.20", "C -6.12 2.23 8.53", "C -5.98 1.57 9.88", "C -5.00 2.36 10.75", "C -4.69 1.73 12.11", "C -3.76 2.62 12.94", "C -3.36 2.06 14.31", "C -2.43 2.99 15.08", "C -2.00 2.46 16.45", "C -1.06 3.42 17.19", "C -0.63 2.90 18.56", "C 0.30 3.86 19.30", "C 0.73 3.35 20.68", "C 1.64 4.33 21.42", "H -6.98 1.53 10.36", "H -5.65 0.52 9.78", "H -4.05 2.48 10.18", "H -5.39 3.38 10.89", "H -5.63 1.56 12.67", "H -4.23 0.74 11.97", "H -2.84 2.82 12.35", "H -4.24 3.61 13.08", "H -4.27 1.86 14.91", "H -2.87 1.08 14.17", "H -1.53 3.19 14.46", "H -2.93 3.98 15.21", "H -1.50 1.48 16.32", "H -2.90 2.27 17.07", "H -1.56 4.40 17.31", "H -0.17 3.61 16.56", "H -0.12 1.92 18.44", "H -1.52 2.71 19.18", "H 1.20 4.05 18.68", "H -0.20 4.84 19.41", "H 1.24 2.38 20.56", "H -0.17 3.15 21.29", "H 2.56 4.54 20.85", "H 1.13 5.29 21.59", "H 1.94 3.93 22.41"]}, "run_times": ["rev-vdW-DF2 relaxation of a molecule in VASP, with the learned potential PET-MAD-S choosing the steps (40 atoms): 304 s on 32 vCPUs (Intel Xeon).", "single points of a molecule in VASP, in rev-vdW-DF2, optB88-vdW, BEEF-vdW (40 atoms): 408 s on 32 vCPUs (AMD EPYC).", "single points of a molecule in VASP, in r²SCAN+rVV10 (40 atoms): 608 s on 32 vCPUs (AMD EPYC).", "rev-vdW-DF2 relaxation of a molecule in VASP, with the learned potential PET-MAD-S choosing the steps (2 atoms): 160 s on 8 vCPUs (AMD EPYC).", "single points of a molecule in VASP, in rev-vdW-DF2, optB88-vdW, BEEF-vdW (2 atoms): 206 s on 8 vCPUs (AMD EPYC).", "single points of a molecule in VASP, in r²SCAN+rVV10 (2 atoms): 183 s on 8 vCPUs (AMD EPYC).", "search over packings with the learned potential PET-MAD-S and D3 (106 atoms): 566 s on 32 vCPUs (Intel Xeon).", "rev-vdW-DF2 relaxation in VASP, with the learned potential PET-MAD-S choosing the steps, 9 runs (55 to 106 atoms): 3,912 to 16,147 s each on 32 vCPUs (AMD EPYC).", "rev-vdW-DF2 relaxation in VASP, with the learned potential PET-MAD-S choosing the steps, 7 runs (16 to 28 atoms): 1,638 to 7,945 s each on 16 vCPUs (AMD EPYC).", "single points in VASP, in rev-vdW-DF2, optB88-vdW, BEEF-vdW, with spin, 8 runs (16 to 106 atoms): 2,452 to 12,700 s each on 32 vCPUs (AMD EPYC).", "single points in VASP, in r²SCAN+rVV10, with spin, 6 runs (16 to 106 atoms): 5,250 to 18,340 s each on 32 vCPUs (AMD EPYC, Intel Xeon).", "search over packings with the learned potential PET-MAD-S and D3, 2 runs (55 to 59 atoms): 248 to 284 s each on 16 vCPUs (AMD EPYC)."]}